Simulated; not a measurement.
{"formula": "LiBi2IrO6", "space_group": "P2_1/c", "property": "Bader charges", "method": {"name": "r²SCAN, with Bader's analysis of the density", "program": "our DFT code", "known_error": "In our tests on over 100 crystals, our DFT code's and VASP's mean charges of an element differed by 0.01 e in the median, and by about 0.3 e at most, in perchlorates, where our DFT code's match a calculation with all the electrons."}, "notes": ["Sites are numbered by element in the order of the structure's list, and are given only where an element's atoms differ by 0.05 e or more.", "A Bader charge is not an oxidation state: in a salt it's usually smaller, and in an alloy it also counts how the atoms share the space.", "Our own script averages the atoms' charges, and gives any maximum of the density on a bond between two like atoms of a non-metal or metalloid to those atoms.", "The values leave out spin–orbit coupling.", "The remaining notes are on the crystal's structure and ground state.", "The magnetic orders were compared without spin–orbit coupling, which is strong on Ir, and can change which is lowest.", "r²SCAN can choose the wrong magnetic order, or give one to a crystal that really has none."], "caution": "The crystal's structure or ground state is in some doubt; see the notes after the results.", "values": {"mean_charges_e": {"Li": 0.91, "Bi": 1.97, "Ir": 1.94, "O": -1.13}, "charges_of_unlike_sites_e": {"O1": -1.17, "O2": -1.15, "O3": -1.08}, "mean_basin_volumes_Å3": {"Li": 3.3, "Bi": 17.4, "Ir": 11.2, "O": 12.9}}, "structure": {"cell": {"a": 5.474, "b": 5.923, "c": 9.428, "beta": 124.17}, "sites": [["Li", "2a", 0, 0, 0], ["Bi", "4e", 0.2258, 0.0766, 0.7279], ["Ir", "2d", 0.5, 0, 0.5], ["O", "4e", 0.1545, 0.0456, 0.2574], ["O", "4e", 0.2046, 0.668, 0.0232], ["O", "4e", 0.3812, 0.2354, 0.0622]], "relaxed_in": "r²SCAN", "starting_structure": "a guess, made by putting other elements into another crystal's structure, and relaxing or resizing it with learned potentials"}, "ground_state": {"method": "r²SCAN", "program": "our DFT code", "energy_above_hull_meV_per_atom": 7, "magnetic_order": "antiferromagnetic"}, "notes_on_the_results": {"notes": ["The remaining notes are on the crystal's structure and ground state.", "The ground state's band edges weren't searched for again with spin–orbit coupling, so its gap with that may be too wide.", "Without a U, the gap in r²SCAN of a compound with moments on an open d shell can be several times too narrow."]}, "run_times": {"this_property": ["Our DFT code, r²SCAN single point with Bader charges (40 atoms, 80 k-points, spin-polarised): 54 s on 16 vCPUs (Intel Xeon)."]}}